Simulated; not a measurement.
{"series": "Adsorption of NHx on bare tetragonal SrTiO₃(001), TiO₂-ended", "what_changes": "the number of H", "about": "These values are gathered from the members' own records, and the series may have further members that aren't given here. A pair of members is compared in the methods that have both. The methods disagree on it if two put it in opposite orders, each by more than any stated margin, and it's otherwise too close to tell if one is within that margin. Signs are counted likewise. A percentage is null where the mean size is within the margin. Agreement between methods doesn't show that they're right.", "quantities": [{"quantity": "adsorption energy, in eV", "methods_and_checks": ["Plane-wave PAW DFT, with one adsorbate in a periodic slab's cell. A learned potential proposed the poses, r²SCAN+rVV10 relaxed the best, and the other functionals took its lowest structure, which they relaxed again on metals and left as it was elsewhere, so another form may be lower in them. Each value is for the lowest structure found in which the adsorbate stays whole, counted from the clean slab and the free adsorbate, and is negative for binding. A member that reacted in every start, or in effect in its lowest structure, is missing. Reactions weren't searched for and no barrier was calculated, so a member with no remark on a lower product may be only metastable too. Members can also differ in their cell, as each one's coverage shows, and unlike surfaces in their slab's thickness and in how fully they're ended."], "members": [{"member": "N", "note": "0.8 per nm²; N bonded to the surface's Ti at 2.09 Å, with 2 Sr–O and 1 Ti–O bonds of the slab opened; its class is unchecked against measurements", "r²SCAN+rVV10": -2.46, "rev-vdW-DF2": -2.81, "RPBE-D3": -2.64, "HSE06-D3": -2.57, "ωB97M-V": -2.27}, {"member": "NH2", "note": "0.8 per nm²; N bonded to the surface's Ti at 2.12 Å; its class is unchecked against measurements", "r²SCAN+rVV10": -1.2, "rev-vdW-DF2": -1.23, "RPBE-D3": -1.08, "HSE06-D3": -1.14, "ωB97M-V": -1.08}, {"member": "NH3", "note": "0.8 per nm²; N bonded to the surface's Ti at 2.21 Å", "r²SCAN+rVV10": -1.23, "rev-vdW-DF2": -1.11, "RPBE-D3": -1.05, "HSE06-D3": -1.25, "ωB97M-V": -1.27}], "agreement": {"margin": 0.05, "all methods": {"on_each_member's_sign": {"agree": 3, "disagree": 0}, "on_each_pair's_order": {"agree": 2, "disagree": 1}}, "rev-vdW-DF2 against r²SCAN+rVV10": {"on_each_member's_sign": {"agree": 3, "disagree": 0}, "on_each_pair's_order": {"agree": 2, "disagree": 0, "too_close_to_tell": 1}, "mean_difference": -0.0867, "mean_absolute_difference_as_percent_of_the_mean_size": 10.2, "mean_absolute_difference_in_changes_between_members_as_percent_of_their_mean_size": 37.3}, "RPBE-D3 against r²SCAN+rVV10": {"on_each_member's_sign": {"agree": 3, "disagree": 0}, "on_each_pair's_order": {"agree": 2, "disagree": 0, "too_close_to_tell": 1}, "mean_difference": 0.04, "mean_absolute_difference_as_percent_of_the_mean_size": 9.8, "mean_absolute_difference_in_changes_between_members_as_percent_of_their_mean_size": 28.6}, "HSE06-D3 against r²SCAN+rVV10": {"on_each_member's_sign": {"agree": 3, "disagree": 0}, "on_each_pair's_order": {"agree": 2, "disagree": 0, "too_close_to_tell": 1}, "mean_difference": -0.0233, "mean_absolute_difference_as_percent_of_the_mean_size": 3.9, "mean_absolute_difference_in_changes_between_members_as_percent_of_their_mean_size": 13.5}, "ωB97M-V against r²SCAN+rVV10": {"on_each_member's_sign": {"agree": 3, "disagree": 0}, "on_each_pair's_order": {"agree": 2, "disagree": 0, "too_close_to_tell": 1}, "mean_difference": 0.09, "mean_absolute_difference_as_percent_of_the_mean_size": 7.2, "mean_absolute_difference_in_changes_between_members_as_percent_of_their_mean_size": 18.3}}}]}